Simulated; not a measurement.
{"subject": "Diffusion of B along the Σ5 (001) twist boundary of Ir (fcc)", "series": ["Solutes and the host's own atoms diffusing along the Σ5 (001) twist boundary of Ir (fcc), in which the moving element changes", "Diffusion of B along grain boundaries of Ir (fcc), in which the boundary changes", "Diffusion of B along the Σ5 (001) twist boundary of metals, in which the host changes"], "method": "Plane-wave PAW r²SCAN, at a cutoff of 570 eV, with no spin–orbit coupling, zero-point energy, tunnelling or entropy. The periodic cell has 140 sites and one defect, 8.6 Å from its images. Its size is fixed, as are the atoms at its second boundary, 13.7 Å away. The perfect crystal's cell has 108 sites, and meshes that are about as dense. A learned potential proposed the defect's forms and the hops between them, some of several atoms at once, within about 4.5 Å of the boundary. An optimiser of ours then relaxed on r²SCAN's forces the forms that might be lowest, and the forms and saddles of the lowest routes, aiming at 0.03 eV/Å, on 5 k-points and with a Gaussian smearing of 0.25 eV. Those runs had no spin. Hops in which atoms pass from site to site in a ring round the cell were left out. Each relaxed hop was traced from end to end, in steps that move no atom by more than about 1 Å, so a short one may have no points but its ends and its top. No frequencies were calculated. Each energy is a single point on 28 k-points, with a search for lower electronic states, extrapolated from a smearing of 0.15 eV. There the program solves a few k-points and interpolates to the rest, and the search's trials take a coarser mesh. The other methods are such single points on r²SCAN's deciding structures, on 28 k-points, scaled to their own volume of Ir: PBEsol (330 eV, lengths × 0.9959) and RPBE (330 eV, lengths × 1.011). Lengths, charges and moments are r²SCAN's. A route is a chain of hops that carries B on without end, at least partly along the named direction, and its migration barrier is its highest point over that defect's lowest form. Each activation energy counts from the lowest state in its own cell, so where the boundary binds the mover it can have a higher one than the crystal and still carry more. An activation energy adds the cost of forming that defect from the lowest state of B in the same cell, with the host's atoms taken from or given to the perfect crystal. B was made to travel only as an interstitial.", "known_errors": "In random cases without a gap, a second search, twice as hard and on another potential, changed the easiest direction's value by 0.03 eV on average (2% of the mean value), and by over 0.1 eV in 4 of 32, and the other direction's by 0.02 eV on average (1% of the mean value), and by over 0.1 eV in 3 of 32. In tests, mostly of metals' grain boundaries, a new search in a cell of about twice the area changed the easiest direction's value by 0.15 eV on average (8% of the mean value), and by over 0.1 eV in 7 of 12, and the other direction's by 0.13 eV on average (6% of the mean value), and by over 0.1 eV in 3 of 11. One ordered boundary or interface at 0 K isn't a real one, which is more disordered and has many routes.", "lab_check": "This sort missed its lab check, of activation energies in metals. Differences between guests in one metal were off by 0.41 eV, or 148% of their measured size. Differences between metals' self-diffusion were off by 0.50 eV, or 54% of their measured size. Most guests' measurements are of the triple product, which includes segregation, and were compared with the route's top over the guest in the perfect crystal. The median of three of our higher-energy boundaries stood for a polycrystal. Each was taken in its easiest direction, though a real polycrystal needs the harder ones too.", "clean_boundary": {"method": "r²SCAN", "crystal": "fcc", "sigma": 5, "disorientation_deg": 36.87, "energy_J_m2": 1.34, "excess_volume_A": 0.26, "work_of_separation_J_m2": 4.97, "roomiest_hole_radius_A": 2.02, "roomiest_hole_radius_in_the_bulk_A": 1.92, "repeat_in_coincidence_cells": 1, "found_by": "A search of 1,067 trials on interatomic potentials, ranked by the learned PET-MAD, varied the grains' slide, the boundary's number of atoms and its repeat, at the crystal's composition. r²SCAN relaxed the lowest candidates, and this is the lowest of those that ended soundly, or the simplest that ties with it."}, "doubts": ["Some of these results are doubtful; see the notes after them."], "in_the_perfect_crystal": [{"defect": "B on a site", "searched": {"PET-MAD": {"starts": 5, "forms": 1}, "r²SCAN": {"forms": 1}}, "forms": [{"form": "A", "B": {"neighbours_A": {"Ir": [2.04, 2.04, 2.04, 2.05, 2.47]}, "next_atom_beyond_those_A": 3.06, "Voronoi_volume_A3": 12.5, "from_the_nearest_Ir_site_A": 1.39, "Bader_charge_e": 0.48}, "over_the_lowest_form_eV": {"r²SCAN": 0.0}}], "lowest_form_over_the_lowest_state_of_B_here_eV": {"r²SCAN": 0.61, "PBEsol": 0.79, "RPBE": 0.68}}, {"defect": "B as an interstitial", "searched": {"PET-MAD": {"starts": 23, "forms": 2, "paths": 8}, "r²SCAN": {"forms": 2, "paths": 1}}, "forms": [{"form": "A", "B": {"neighbours_A": {"Ir": [2.05, 2.05, 2.05, 2.05, 2.05, 2.05]}, "next_atom_beyond_those_A": 3.36, "Voronoi_volume_A3": 8.7, "Bader_charge_e": 0.39}, "over_the_lowest_form_eV": {"r²SCAN": 0.0}}, {"form": "B", "B": {"neighbours_A": {"Ir": [1.92, 1.93, 1.93, 1.93]}, "next_atom_beyond_those_A": 3.2, "Voronoi_volume_A3": 10.5, "Bader_charge_e": 1.04}, "over_the_lowest_form_eV": {"r²SCAN": 2.33}}], "lowest_form_over_the_lowest_state_of_B_here_eV": {"r²SCAN": 0.0, "PBEsol": 0.0, "RPBE": 0.0}, "main_hops": [{"hop": 1, "between_forms": ["A", "B"], "atoms_that_move_A": [["B", 1.66]], "B_at_the_top": {"neighbours_A": {"Ir": [1.89, 1.89, 1.89, 2.1]}, "next_atom_beyond_those_A": 2.86, "Voronoi_volume_A3": 10.2, "Bader_charge_e": 1.07}, "top_over_its_two_ends_eV": {"r²SCAN": [2.4, 0.07]}, "top_over_the_lowest_form_eV": {"r²SCAN": 2.4}}], "lowest_route_in_any_direction": {"hops_in_a_repeat": 2, "repeat_A": 2.72, "highest_hop": 1, "migration_barrier_eV": {"r²SCAN": 2.4, "PBEsol": 2.5, "RPBE": 2.26}}}], "at_the_boundary": [{"defect": "B on a site", "searched": {"PET-MAD": {"starts": 36, "forms": 22}, "r²SCAN": {"forms": 3}}, "forms": [{"form": "A", "B": {"height_A": 0.52, "neighbours_A": {"Ir": [2.04, 2.08, 2.1, 2.32, 2.43, 2.48]}, "next_atom_beyond_those_A": 2.81, "Voronoi_volume_A3": 12.5, "from_the_nearest_Ir_site_A": 1.68, "Bader_charge_e": 0.44}, "over_the_lowest_form_eV": {"r²SCAN": 0.0}}, {"form": "B", "B": {"height_A": 0.53, "neighbours_A": {"Ir": [2.04, 2.08, 2.1, 2.32, 2.42, 2.47]}, "next_atom_beyond_those_A": 2.82, "Voronoi_volume_A3": 12.5, "from_the_nearest_Ir_site_A": 1.69, "Bader_charge_e": 0.44}, "over_the_lowest_form_eV": {"r²SCAN": 0.03}}]}, {"defect": "B as an interstitial", "searched": {"PET-MAD": {"starts": 136, "forms": 62, "paths": 742}, "r²SCAN": {"forms": 29, "paths": 11, "further_tops_looked_at": 45}}, "forms": [{"form": "A", "B": {"height_A": 0.4, "neighbours_A": {"Ir": [2.1, 2.1, 2.11, 2.11, 2.17, 2.32]}, "next_atom_beyond_those_A": 2.65, "Voronoi_volume_A3": 9.7, "Bader_charge_e": 0.35}, "over_the_lowest_form_eV": {"r²SCAN": 0.0}}, {"form": "B", "B": {"height_A": 0.41, "neighbours_A": {"Ir": [2.1, 2.1, 2.1, 2.1, 2.17, 2.33]}, "next_atom_beyond_those_A": 2.65, "Voronoi_volume_A3": 9.7, "Bader_charge_e": 0.35}, "over_the_lowest_form_eV": {"r²SCAN": 0.01}}, {"form": "C", "B": {"height_A": 0.42, "neighbours_A": {"Ir": [2.1, 2.1, 2.1, 2.1, 2.17, 2.33]}, "next_atom_beyond_those_A": 2.64, "Voronoi_volume_A3": 9.7, "Bader_charge_e": 0.35}, "over_the_lowest_form_eV": {"r²SCAN": 0.01}}, {"form": "D", "B": {"height_A": 0.42, "neighbours_A": {"Ir": [2.1, 2.1, 2.1, 2.1, 2.17, 2.33]}, "next_atom_beyond_those_A": 2.64, "Voronoi_volume_A3": 9.7, "Bader_charge_e": 0.35}, "over_the_lowest_form_eV": {"r²SCAN": 0.01}}, {"form": "E", "B": {"height_A": 0.42, "neighbours_A": {"Ir": [2.1, 2.1, 2.1, 2.11, 2.17, 2.33]}, "next_atom_beyond_those_A": 2.65, "Voronoi_volume_A3": 9.7, "Bader_charge_e": 0.35}, "over_the_lowest_form_eV": {"r²SCAN": 0.02}}, {"form": "F", "B": {"height_A": 1.5, "neighbours_A": {"Ir": [2.1, 2.1, 2.1, 2.11, 2.17, 2.33]}, "next_atom_beyond_those_A": 2.64, "Voronoi_volume_A3": 9.7, "Bader_charge_e": 0.35}, "host_atoms_well_off_their_sites": 8, "over_the_lowest_form_eV": {"r²SCAN": 0.17}}, {"form": "G", "B": {"height_A": 0.96, "neighbours_A": {"Ir": [2.06, 2.16, 2.17, 2.18, 2.2, 2.48]}, "next_atom_beyond_those_A": 3.04, "Voronoi_volume_A3": 11.5, "Bader_charge_e": 0.38}, "host_atoms_well_off_their_sites": 2, "over_the_lowest_form_eV": {"r²SCAN": 1.74}}, {"form": "H", "B": {"height_A": 0.96, "neighbours_A": {"Ir": [2.06, 2.16, 2.16, 2.18, 2.2, 2.47]}, "next_atom_beyond_those_A": 3.05, "Voronoi_volume_A3": 11.4, "Bader_charge_e": 0.37}, "host_atoms_well_off_their_sites": 2, "over_the_lowest_form_eV": {"r²SCAN": 1.74}}], "lowest_form_over_the_lowest_state_of_B_here_eV": {"r²SCAN": 0.0, "PBEsol": 0.0, "RPBE": 0.0}, "main_hops": [{"hop": 1, "between_forms": ["G", "D"], "atoms_that_move_A": [["B", 2.3], ["Ir", 1.25], ["Ir", 1.23]], "B_at_the_top": {"height_A": 1.18, "neighbours_A": {"Ir": [2.04, 2.07, 2.16, 2.28, 2.47, 2.54]}, "next_atom_beyond_those_A": 2.89, "Voronoi_volume_A3": 11.8, "Bader_charge_e": 0.41}, "top_over_its_two_ends_eV": {"r²SCAN": [0.06, 1.78]}, "top_over_the_lowest_form_eV": {"r²SCAN": 1.8}}, {"hop": 2, "between_forms": ["H", "A"], "atoms_that_move_A": [["B", 2.31], ["Ir", 1.24], ["Ir", 1.21]], "B_at_the_top": {"height_A": 1.17, "neighbours_A": {"Ir": [2.04, 2.07, 2.16, 2.28, 2.47, 2.55]}, "next_atom_beyond_those_A": 2.89, "Voronoi_volume_A3": 11.8, "Bader_charge_e": 0.42}, "top_over_its_two_ends_eV": {"r²SCAN": [0.06, 1.81]}, "top_over_the_lowest_form_eV": {"r²SCAN": 1.81}}, {"hop": 3, "between_forms": ["G", "C"], "atoms_that_move_A": [["Ir", 1.31], ["Ir", 1.26], ["B", 0.87]], "B_at_the_top": {"height_A": 0.84, "neighbours_A": {"Ir": [2.05, 2.13, 2.15, 2.17, 2.19, 2.25]}, "next_atom_beyond_those_A": 2.83, "Voronoi_volume_A3": 10.5, "Bader_charge_e": 0.34}, "top_over_its_two_ends_eV": {"r²SCAN": [0.07, 1.8]}, "top_over_the_lowest_form_eV": {"r²SCAN": 1.81}}, {"hop": 4, "between_forms": ["H", "B"], "atoms_that_move_A": [["Ir", 1.31], ["Ir", 1.25], ["B", 0.87]], "B_at_the_top": {"height_A": 0.84, "neighbours_A": {"Ir": [2.05, 2.13, 2.15, 2.17, 2.19, 2.25]}, "next_atom_beyond_those_A": 2.84, "Voronoi_volume_A3": 10.5, "Bader_charge_e": 0.34}, "top_over_its_two_ends_eV": {"r²SCAN": [0.07, 1.8]}, "top_over_the_lowest_form_eV": {"r²SCAN": 1.81}}], "lowest_route_along_[310]": {"hops_in_a_repeat": 6, "repeat_A": {"[310]": 6.08, "[-130]": 6.08}, "highest_hop": 4, "migration_barrier_eV": {"r²SCAN": 1.81, "PBEsol": 1.85, "RPBE": 1.65}}, "lowest_route_along_[-130]": {"hops_in_a_repeat": 6, "repeat_A": {"[310]": 6.08, "[-130]": 6.08}, "highest_hop": 4, "migration_barrier_eV": {"r²SCAN": 1.81, "PBEsol": 1.85, "RPBE": 1.65}}}], "result": {"in the perfect crystal": {"carried_in_r²SCAN_by": "B as an interstitial", "activation_energy_eV": {"r²SCAN": 2.4, "PBEsol": 2.5, "RPBE": 2.26}}, "along [310]": {"carried_in_r²SCAN_by": "B as an interstitial", "activation_energy_eV": {"r²SCAN": 1.81, "PBEsol": 1.85, "RPBE": 1.65}}, "along [-130]": {"carried_in_r²SCAN_by": "B as an interstitial", "activation_energy_eV": {"r²SCAN": 1.81, "PBEsol": 1.85, "RPBE": 1.65}}, "segregation_energy_eV_negative_if_bound": {"r²SCAN": -1.37, "PBEsol": -1.49, "RPBE": -1.25}, "easiest_top_over_the_lowest_state_in_the_perfect_crystal_eV": {"r²SCAN": 0.44, "PBEsol": 0.36, "RPBE": 0.4}, "easiest_direction_less_the_perfect_crystal_eV": {"r²SCAN": -0.59, "PBEsol": -0.65, "RPBE": -0.61}, "agreement": "The methods agree on the sign. In r²SCAN, PBEsol and RPBE the activation energy is lower along the boundary. They span 0.06 eV, or 9% of the largest.", "with_the_segregation_energy_counted": {"about": "That difference plus the segregation energy is the change in the activation energy of the flux of B, while it's dilute and in equilibrium with the perfect crystal. A strongly bound one soon fills its sites, and then gains less.", "easiest_direction_less_the_perfect_crystal_eV": {"r²SCAN": -1.96, "PBEsol": -2.14, "RPBE": -1.86}, "agreement": "The methods agree on the sign. In r²SCAN, PBEsol and RPBE that flux has a lower activation energy along the boundary. They span 0.28 eV, or 13% of the largest."}, "log10_rates": {"about": "The common logarithm of (kT/h) exp(−E/kT), per second, with that activation energy as E. The prefactor is assumed, and entropies and correlation are left out, so it may be off by a few powers of ten.", "at_100_C": {"easiest direction": {"r²SCAN": -11.6, "PBEsol": -12.1, "RPBE": -9.4, "spread": 2.7}, "perfect crystal": {"r²SCAN": -19.5, "PBEsol": -20.9, "RPBE": -17.6, "spread": 3.3}}, "at_400_C": {"easiest direction": {"r²SCAN": -0.4, "PBEsol": -0.7, "RPBE": 0.8, "spread": 1.5}, "perfect crystal": {"r²SCAN": -4.8, "PBEsol": -5.6, "RPBE": -3.8, "spread": 1.8}}}}, "structures": {"of": "B as an interstitial, at the boundary, relaxed in r²SCAN", "cell_A": [[6.0794, 6.0794, 0.0], [-6.0794, 6.0794, 0.0], [-1.2228, -2.4329, 27.4378]], "boundary_at_z_A": 13.72, "symbols": "Ir Ir Ir Ir Ir Ir Ir Ir Ir Ir Ir Ir Ir Ir Ir Ir Ir Ir Ir Ir Ir Ir Ir Ir Ir Ir Ir Ir Ir Ir Ir Ir Ir Ir Ir Ir Ir Ir Ir Ir Ir Ir Ir Ir Ir Ir Ir Ir Ir Ir Ir Ir Ir Ir Ir Ir Ir Ir Ir Ir Ir Ir Ir Ir Ir Ir Ir Ir Ir Ir Ir Ir Ir Ir Ir Ir Ir Ir Ir Ir Ir Ir Ir Ir Ir Ir Ir Ir Ir Ir Ir Ir Ir Ir Ir Ir Ir Ir Ir Ir Ir Ir Ir Ir Ir Ir Ir Ir Ir Ir Ir Ir Ir Ir Ir Ir Ir Ir Ir Ir Ir Ir Ir Ir Ir Ir Ir Ir Ir Ir Ir Ir Ir Ir Ir Ir Ir Ir Ir Ir B", "lowest_form_A": [[-0.0, 0.0, 0.86], [2.44, 1.23, 1.17], [3.64, 4.85, 1.17], [4.85, 2.44, 1.17], [1.23, 3.64, 1.17], [4.26, -0.62, 26.27], [-0.62, 1.84, 26.27], [0.59, -1.84, 26.27], [3.05, 3.05, 26.27], [1.82, 0.61, 26.57], [-0.0, 6.08, 0.86], [2.44, 7.31, 1.17], [3.64, 10.93, 1.17], [4.85, 8.52, 1.17], [1.23, 9.71, 1.17], [4.26, 5.46, 26.27], [-0.62, 7.92, 26.27], [0.59, 4.24, 26.27], [3.05, 9.13, 26.27], [1.82, 6.69, 26.57], [0.61, 1.81, 3.0], [5.48, 4.27, 3.0], [1.82, 5.48, 3.0], [4.28, 0.61, 3.0], [3.04, 3.04, 3.03], [1.21, 3.65, 4.93], [2.44, 1.21, 4.93], [3.65, 4.88, 4.93], [4.88, 2.44, 4.93], [0.01, 0.0, 4.93], [5.47, 4.26, 6.85], [0.64, 1.82, 6.85], [3.05, 3.04, 6.85], [1.83, 5.46, 6.85], [4.27, 0.63, 6.85], [0.01, 0.01, 8.77], [1.22, 3.65, 8.77], [4.89, 2.44, 8.77], [3.66, 4.88, 8.77], [2.45, 1.21, 8.77], [3.07, 3.05, 10.66], [1.84, -0.61, 10.69], [5.49, 4.28, 10.71], [0.62, 1.82, 10.66], [4.3, 0.61, 10.69], [4.88, 2.45, 12.54], [2.54, 1.21, 12.56], [3.64, 4.86, 12.54], [1.26, 3.69, 12.56], [-0.02, -0.12, 12.88], [3.06, 3.06, 14.61], [1.8, 0.58, 14.92], [0.57, 4.28, 14.92], [-0.64, 1.81, 14.96], [4.25, -0.6, 14.89], [4.83, 3.64, 16.73], [1.21, 2.43, 16.76], [3.63, 1.22, 16.74], [2.41, -1.24, 16.74], [-0.02, -0.01, 16.78], [3.02, 3.03, 18.67], [4.23, -0.61, 18.67], [0.58, 4.24, 18.67], [-0.62, 1.82, 18.67], [1.82, 0.6, 18.68], [4.85, 3.65, 20.59], [2.42, -1.22, 20.59], [3.64, 1.22, 20.59], [1.19, 2.42, 20.59], [-0.01, -0.01, 20.6], [3.02, 3.04, 22.51], [-0.62, 1.81, 22.51], [0.61, -1.83, 22.51], [4.24, -0.6, 22.51], [1.81, 0.6, 22.52], [4.86, 3.64, 24.4], [2.42, -1.21, 24.44], [3.63, 1.21, 24.45], [1.21, 2.42, 24.44], [0.0, 0.0, 24.45], [0.61, 7.89, 3.0], [5.48, 10.35, 3.0], [1.82, 11.56, 3.0], [4.27, 6.69, 3.0], [3.04, 9.12, 3.03], [1.21, 9.73, 4.93], [2.44, 7.29, 4.93], [3.65, 10.96, 4.93], [4.88, 8.52, 4.93], [0.01, 6.08, 4.93], [5.47, 10.34, 6.85], [0.63, 7.91, 6.85], [3.05, 9.12, 6.85], [1.83, 11.54, 6.85], [4.27, 6.71, 6.85], [0.02, 6.08, 8.76], [1.21, 9.73, 8.77], [4.89, 8.52, 8.77], [3.66, 10.96, 8.77], [2.45, 7.3, 8.76], [3.06, 9.12, 10.66], [1.83, 5.5, 10.68], [5.49, 10.36, 10.69], [0.62, 7.9, 10.71], [4.27, 6.69, 10.69], [4.82, 8.54, 12.55], [2.46, 7.31, 12.54], [3.66, 10.94, 12.53], [1.26, 9.71, 12.54], [0.02, 6.07, 12.87], [3.03, 9.11, 14.58], [1.79, 6.67, 14.89], [0.58, 10.33, 14.9], [-0.61, 7.88, 14.9], [4.24, 5.47, 14.91], [4.82, 9.72, 16.74], [1.21, 8.5, 16.73], [3.59, 7.28, 16.77], [2.41, 4.85, 16.74], [-0.02, 6.08, 16.77], [3.02, 9.11, 18.67], [4.22, 5.46, 18.67], [0.59, 10.32, 18.67], [-0.63, 7.9, 18.67], [1.8, 6.67, 18.7], [4.84, 9.73, 20.59], [2.42, 4.86, 20.6], [3.64, 7.3, 20.59], [1.19, 8.5, 20.6], [-0.02, 6.07, 20.6], [3.02, 9.12, 22.51], [-0.62, 7.89, 22.52], [0.61, 4.25, 22.51], [4.25, 5.48, 22.51], [1.81, 6.68, 22.52], [4.86, 9.72, 24.4], [2.42, 4.87, 24.44], [3.63, 7.29, 24.45], [1.21, 8.5, 24.45], [0.0, 6.08, 24.45], [0.67, 1.82, 13.32]], "top_of_the_easiest_route_A": [[-0.0, 0.0, 0.86], [2.44, 1.23, 1.17], [3.64, 4.85, 1.17], [4.85, 2.44, 1.17], [1.23, 3.64, 1.17], [4.26, -0.62, 26.27], [-0.62, 1.84, 26.27], [0.59, -1.84, 26.27], [3.05, 3.05, 26.27], [1.82, 0.61, 26.57], [-0.0, 6.08, 0.86], [2.44, 7.31, 1.17], [3.64, 10.93, 1.17], [4.85, 8.52, 1.17], [1.23, 9.71, 1.17], [4.26, 5.46, 26.27], [-0.62, 7.92, 26.27], [0.59, 4.24, 26.27], [3.05, 9.13, 26.27], [1.82, 6.69, 26.57], [0.62, 1.81, 3.0], [5.49, 4.27, 2.99], [1.82, 5.48, 3.0], [4.28, 0.61, 3.0], [3.05, 3.04, 3.03], [1.23, 3.65, 4.93], [2.46, 1.21, 4.93], [3.67, 4.88, 4.92], [4.9, 2.44, 4.93], [0.02, 0.0, 4.93], [5.48, 4.26, 6.85], [0.66, 1.83, 6.84], [3.08, 3.04, 6.85], [1.86, 5.46, 6.85], [4.29, 0.63, 6.84], [0.06, 0.03, 8.75], [1.28, 3.64, 8.78], [4.9, 2.43, 8.79], [3.68, 4.87, 8.79], [2.48, 1.23, 8.79], [3.12, 2.96, 10.8], [1.88, -0.57, 10.64], [5.52, 4.31, 10.65], [0.67, 1.81, 10.73], [4.33, 0.58, 10.65], [5.09, 2.88, 12.72], [3.37, 1.16, 13.04], [3.59, 4.9, 12.52], [1.26, 3.66, 12.55], [-0.12, 0.05, 12.84], [2.96, 3.1, 14.69], [1.69, 0.58, 14.84], [0.56, 4.26, 14.91], [-0.64, 1.82, 14.9], [4.24, -0.6, 14.9], [4.79, 3.65, 16.74], [1.17, 2.44, 16.76], [3.57, 1.22, 16.75], [2.36, -1.24, 16.71], [-0.05, -0.01, 16.77], [2.99, 3.03, 18.67], [4.19, -0.61, 18.67], [0.56, 4.24, 18.69], [-0.65, 1.82, 18.68], [1.78, 0.6, 18.67], [4.83, 3.65, 20.59], [2.4, -1.22, 20.59], [3.62, 1.22, 20.59], [1.17, 2.42, 20.59], [-0.04, -0.01, 20.6], [3.0, 3.04, 22.51], [-0.64, 1.81, 22.51], [0.59, -1.83, 22.51], [4.23, -0.6, 22.51], [1.8, 0.6, 22.52], [4.85, 3.65, 24.4], [2.42, -1.21, 24.44], [3.62, 1.21, 24.45], [1.2, 2.42, 24.44], [-0.0, 0.0, 24.45], [0.62, 7.9, 3.0], [5.49, 10.35, 3.0], [1.83, 11.55, 3.0], [4.28, 6.69, 3.0], [3.05, 9.12, 3.04], [1.23, 9.73, 4.94], [2.45, 7.29, 4.93], [3.67, 10.95, 4.93], [4.9, 8.51, 4.94], [0.02, 6.08, 4.93], [5.5, 10.34, 6.85], [0.65, 7.91, 6.86], [3.08, 9.13, 6.87], [1.85, 11.54, 6.85], [4.28, 6.69, 6.86], [0.05, 6.08, 8.76], [1.24, 9.73, 8.78], [4.92, 8.5, 8.75], [3.69, 10.96, 8.76], [2.45, 7.28, 8.77], [3.12, 9.1, 10.63], [1.83, 5.48, 10.71], [5.55, 10.33, 10.65], [0.62, 7.93, 10.73], [4.31, 6.69, 10.69], [4.92, 8.51, 12.51], [2.48, 7.33, 12.55], [3.78, 10.83, 12.5], [1.4, 9.73, 12.54], [0.02, 6.08, 12.85], [3.03, 9.09, 14.62], [1.75, 6.67, 14.89], [0.48, 10.31, 14.85], [-0.67, 7.85, 14.94], [4.2, 5.5, 14.92], [4.8, 9.72, 16.73], [1.16, 8.5, 16.72], [3.59, 7.31, 16.73], [2.38, 4.87, 16.76], [-0.05, 6.05, 16.79], [2.99, 9.12, 18.65], [4.19, 5.47, 18.68], [0.56, 10.32, 18.66], [-0.66, 7.91, 18.66], [1.78, 6.7, 18.68], [4.82, 9.73, 20.58], [2.4, 4.86, 20.59], [3.61, 7.3, 20.59], [1.17, 8.5, 20.59], [-0.04, 6.07, 20.59], [3.0, 9.12, 22.5], [-0.64, 7.89, 22.51], [0.59, 4.25, 22.51], [4.23, 5.48, 22.51], [1.8, 6.69, 22.51], [4.85, 9.72, 24.4], [2.42, 4.87, 24.44], [3.62, 7.29, 24.45], [1.2, 8.5, 24.44], [-0.0, 6.08, 24.45], [1.88, -0.36, 12.88]]}, "notes_on_the_results": {"doubts": ["For B as an interstitial, at the boundary: in this narrow cell it can travel through its periodic image, by a closed row of displaced atoms or by leaving a part of itself behind, which is no lone defect's route. Such forms, and the hops whose proposed paths do so, were set aside. "]}, "run_times": ["search for forms and paths on the learned potential PET-MAD, 21 runs (108 to 141 atoms): 2 to 675 s each on 8 vCPUs (AMD EPYC, Intel Xeon).", "search for forms and paths on the learned potential PET-MAD, 2 runs (141 atoms): 2,009 to 8,115 s each on 16 vCPUs (AMD EPYC, Intel Xeon).", "force constants on the learned potential PET-MAD, from which DFT's optimiser starts, 20 runs (140 to 141 atoms): 37 to 162 s each on 8 vCPUs (AMD EPYC, Intel Xeon).", "r²SCAN relaxations of forms, paths and saddles in the DFT code, 21 runs (140 to 141 atoms): 14 to 218 s each on one H100.", "r²SCAN single point, with a search for lower electronic states, in the DFT code, 17 runs (109 to 141 atoms): 42 to 72 s each on one H100.", "PBEsol stresses of the perfect crystal, for its lattice, in the DFT code (1 atoms): 5 s on 16 vCPUs (AMD EPYC).", "PBEsol single point, with a search for lower electronic states, in the DFT code, 6 runs (140 to 141 atoms): 22 to 43 s each on one H100.", "RPBE stresses of the perfect crystal, for its lattice, in the DFT code (1 atoms): 5 s on 16 vCPUs (AMD EPYC).", "RPBE single point, with a search for lower electronic states, in the DFT code, 6 runs (140 to 141 atoms): 23 to 29 s each on one H100.", "r²SCAN relaxations of forms, paths and saddles in the DFT code (141 atoms): 3,605 s on 16 vCPUs (Intel Xeon 6975P-C).", "r²SCAN single point, with a search for lower electronic states, in the DFT code, 2 runs (108 to 140 atoms): 49 to 59 s each on one H200.", "PBEsol single point, with a search for lower electronic states, in the DFT code (140 atoms): 21 s on one H200.", "RPBE single point, with a search for lower electronic states, in the DFT code (140 atoms): 24 s on one H200.", "r²SCAN relaxations of forms, paths and saddles in the DFT code, 4 runs (108 to 109 atoms): 287 to 868 s each on 8 vCPUs (AMD EPYC, Intel Xeon).", "r²SCAN single point, with a search for lower electronic states, in the DFT code (108 atoms): 1,091 s on 16 vCPUs (Intel Xeon).", "PBEsol single point, with a search for lower electronic states, in the DFT code, 4 runs (108 to 109 atoms): 189 to 496 s each on 8 vCPUs (AMD EPYC, Intel Xeon).", "RPBE single point, with a search for lower electronic states, in the DFT code, 4 runs (108 to 109 atoms): 189 to 335 s each on 8 vCPUs (AMD EPYC, Intel Xeon)."]}